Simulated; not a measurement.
{"series": "Adsorption of compounds of B on Ru(0001), with a quarter layer of O in hcp hollows (2×2)", "what_changes": "the ligands", "about": "These values are gathered from the members' own records, and the series may have further members that aren't given here. A pair of members is compared in the methods that have both. The methods disagree on it if two put it in opposite orders, each by more than any stated margin, and it's otherwise too close to tell if one is within that margin. Signs are counted likewise. A percentage is null where the mean size is within the margin. Agreement between methods doesn't show that they're right.", "quantities": [{"quantity": "adsorption energy, in eV", "methods_and_checks": ["Plane-wave PAW DFT, with one adsorbate in a periodic slab's cell. A learned potential proposed the poses, r²SCAN+rVV10 relaxed the best, and the other functionals took its lowest structure, which they relaxed again on metals and left as it was elsewhere, so another form may be lower in them. Each value is for the lowest structure found in which the adsorbate stays whole, counted from the clean slab and the free adsorbate, and is negative for binding. A member that reacted in every start, or in effect in its lowest structure, is missing. Reactions weren't searched for and no barrier was calculated, so a member with no remark on a lower product may be only metastable too. Members can also differ in their cell, as each one's coverage shows, and unlike surfaces in their slab's thickness and in how fully they're ended."], "members": [{"member": "BH3", "note": "1.0 per nm²; B bonded to the surface's Ru at 2.17 Å; counted from the monomer, though its vapour can be largely dimers; the search also met a lower product of a reaction, at -2.88 eV in r²SCAN+rVV10; its class is unchecked against measurements", "r²SCAN+rVV10": -2.4, "rev-vdW-DF2": -2.2, "vdW-DF2": -1.07, "RPBE": -1.62}, {"member": "BF3", "note": "1.0 per nm²; B bonded to the surface's O at 1.54 Å; its class is unchecked against measurements", "r²SCAN+rVV10": -0.76, "rev-vdW-DF2": -0.47, "vdW-DF2": -0.34}, {"member": "BCl3", "note": "1.0 per nm²; B bonded to the surface's Ru at 2.17 Å; the search also met a lower product of a reaction, at -2.85 eV in r²SCAN+rVV10; its class is unchecked against measurements", "r²SCAN+rVV10": -1.09, "rev-vdW-DF2": -0.88, "vdW-DF2": -0.08}, {"member": "BMe3", "note": "1.0 per nm²; B bonded to the surface's O at 1.64 Å; its class is unchecked against measurements", "r²SCAN+rVV10": -0.81, "rev-vdW-DF2": -0.63, "vdW-DF2": -0.45}], "agreement": {"margin": 0.05, "all methods": {"on_each_member's_sign": {"agree": 4, "disagree": 0}, "on_each_pair's_order": {"agree": 3, "disagree": 2, "too_close_to_tell": 1}}, "rev-vdW-DF2 against r²SCAN+rVV10": {"on_each_member's_sign": {"agree": 4, "disagree": 0}, "on_each_pair's_order": {"agree": 5, "disagree": 0, "too_close_to_tell": 1}, "mean_difference": 0.22, "mean_absolute_difference_as_percent_of_the_mean_size": 17.4, "mean_absolute_difference_in_changes_between_members_as_percent_of_their_mean_size": 6.5}, "vdW-DF2 against r²SCAN+rVV10": {"on_each_member's_sign": {"agree": 4, "disagree": 0}, "on_each_pair's_order": {"agree": 3, "disagree": 2, "too_close_to_tell": 1}, "mean_difference": 0.78, "mean_absolute_difference_as_percent_of_the_mean_size": 61.7, "mean_absolute_difference_in_changes_between_members_as_percent_of_their_mean_size": 67.3}}}]}